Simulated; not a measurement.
{"series": "Adsorption of compounds of Zr on β-Si₃N₄(0001) with 6.0 OH and 6.0 NH per nm²", "what_changes": "the ligands", "about": "These values are gathered from the members' own records, and the series may have further members that aren't given here. A pair of members is compared in the methods that have both. The methods disagree on it if two put it in opposite orders, each by more than any stated margin, and it's otherwise too close to tell if one is within that margin. Signs are counted likewise. A percentage is null where the mean size is within the margin. Agreement between methods doesn't show that they're right.", "quantities": [{"quantity": "adsorption energy, in eV", "methods_and_checks": ["Plane-wave PAW DFT, with one adsorbate in a periodic slab's cell. A learned potential proposed the poses, r²SCAN+rVV10 relaxed the best, and the other functionals took its lowest structure, which they relaxed again on metals and left as it was elsewhere, so another form may be lower in them. Each value is for the lowest structure found in which the adsorbate stays whole, counted from the clean slab and the free adsorbate, and is negative for binding. A member that reacted in every start, or in effect in its lowest structure, is missing. Reactions weren't searched for and no barrier was calculated, so a member with no remark on a lower product may be only metastable too. Members can also differ in their cell, as each one's coverage shows, and unlike surfaces in their slab's thickness and in how fully they're ended."], "members": [{"member": "ZrCl4", "note": "0.7 per nm²; Zr bonded to the surface's O at 1.98 Å, hydrogen-bonded, with 1 O–H bond of the slab opened; counted from a metastable form of the clean slab; its class is unchecked against measurements", "r²SCAN+rVV10": -1.41, "rev-vdW-DF2": -1.19, "RPBE-D3": -1.09, "HSE06-D3": -1.57, "ωB97M-V": -1.55}, {"member": "Zr(NMe2)4", "note": "0.7 per nm²; hydrogen-bonded; counted from a metastable form of the clean slab; the search also met a lower product of a reaction, at -2.15 eV in r²SCAN+rVV10; its class is unchecked against measurements", "r²SCAN+rVV10": -1.08, "rev-vdW-DF2": -0.91, "RPBE-D3": -0.95, "HSE06-D3": -1.09, "ωB97M-V": -1.08}, {"member": "ZrCp(NMe2)3", "note": "0.7 per nm²; no bond to the surface; counted from a metastable form of the clean slab; the search also met a lower product of a reaction, at -1.59 eV in r²SCAN+rVV10; its class is unchecked against measurements", "r²SCAN+rVV10": -0.75, "rev-vdW-DF2": -0.61, "RPBE-D3": -0.63, "HSE06-D3": -0.78, "ωB97M-V": -0.81}, {"member": "Zr(NEtMe)4", "note": "0.7 per nm²; hydrogen-bonded; counted from a metastable form of the clean slab; the search also met a lower product of a reaction, at -2.01 eV in r²SCAN+rVV10; its class is unchecked against measurements", "r²SCAN+rVV10": -0.95, "rev-vdW-DF2": -0.82, "RPBE-D3": -0.88, "HSE06-D3": -1.01, "ωB97M-V": -0.99}], "agreement": {"margin": 0.05, "all methods": {"on_each_member's_sign": {"agree": 4, "disagree": 0}, "on_each_pair's_order": {"agree": 6, "disagree": 0}}, "rev-vdW-DF2 against r²SCAN+rVV10": {"on_each_member's_sign": {"agree": 4, "disagree": 0}, "on_each_pair's_order": {"agree": 6, "disagree": 0}, "mean_difference": 0.165, "mean_absolute_difference_as_percent_of_the_mean_size": 15.8, "mean_absolute_difference_in_changes_between_members_as_percent_of_their_mean_size": 14.2}, "RPBE-D3 against r²SCAN+rVV10": {"on_each_member's_sign": {"agree": 4, "disagree": 0}, "on_each_pair's_order": {"agree": 6, "disagree": 0}, "mean_difference": 0.16, "mean_absolute_difference_as_percent_of_the_mean_size": 15.3, "mean_absolute_difference_in_changes_between_members_as_percent_of_their_mean_size": 36.0}, "HSE06-D3 against r²SCAN+rVV10": {"on_each_member's_sign": {"agree": 4, "disagree": 0}, "on_each_pair's_order": {"agree": 6, "disagree": 0}, "mean_difference": -0.065, "mean_absolute_difference_as_percent_of_the_mean_size": 6.2, "mean_absolute_difference_in_changes_between_members_as_percent_of_their_mean_size": 22.7}, "ωB97M-V against r²SCAN+rVV10": {"on_each_member's_sign": {"agree": 4, "disagree": 0}, "on_each_pair's_order": {"agree": 6, "disagree": 0}, "mean_difference": -0.06, "mean_absolute_difference_as_percent_of_the_mean_size": 5.7, "mean_absolute_difference_in_changes_between_members_as_percent_of_their_mean_size": 20.9}}}]}